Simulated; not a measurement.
{"material": "F-43m AlP(110) on Fm-3m K₂PtCl₆(110)", "family": "junctions of semiconductors and insulators", "design": {"substrate": "K2PtCl6", "film": "AlP", "fit": 1}, "method": "One abrupt interface between two stoichiometric slabs in vacuum, at 0 K, with the film strained to the substrate. Each crystal was relaxed beforehand in r²SCAN+rVV10 in VASP. The learned potential PET-MAD ranked its faces and endings, and with D3 chose the arrangement, and but for a ferromagnet set the film's thinning and inner displacements and each slab's far face, which DFT holds as they are. r²SCAN+rVV10 in our DFT code (PAW, 480 eV, dipole correction) relaxed up to 6 Å on each side of the interface, and the same atoms of each slab alone, for up to three pairs of endings. The values are those of the pair with the highest work of separation less what its two cuts cost in the potential. Band edges are those of the unstrained bulk crystals in HSE06, plus any spin–orbit shift from r²SCAN in VASP, lined up by the atoms' potentials in each slab's middle, and followed to the interface along any field there.", "check_against_measurements": {"summary": "The valence offsets were compared with published measurements on 103 pairs, whatever face was measured, and the conduction offsets on 40, many of them derived from measured gaps. They were 0.91 and 0.93 eV off (root mean square). Half of the valence offsets were within 0.38 eV, but 19 missed by over 1 eV, and the worst by 3.9 eV. Sorted afterwards, those with a face that is said to be made neutral by a partly filled plane, or with a warning of a field, did no better than predicting no change, and those with a gap of over 6 eV were about 1.2 eV off. The work and the dipole are unchecked. About a fifth of the library was added after this comparison: most of its magnets, ordered alloys and semimetals, every crystal of over 24 atoms, and those with Pr, Nd or a noble gas.", "properties": {"valence offset": {"bar": "missed, with a mean error in a change of 0.92 eV, against a bar of 0.35 and 1.76 for predicting no change", "least_change_taken_as_resolved": "0.95 eV"}, "conduction offset": {"bar": "missed, with a mean error in a change of 0.70 eV, against a bar of 0.35 and 1.42 for predicting no change", "least_change_taken_as_resolved": "0.95 eV"}}}, "warnings": ["Nothing tests whether the two crystals would react, or whether this interface could be grown. Other faces, endings or oxygen contents can give very different values."], "caution": "Some of these results are doubtful; see the notes after them.", "substrate": {"formula": "K2PtCl6", "space_group": "Fm-3m", "lattice_lengths_A": [9.662, 9.662, 9.662], "face": "(110)", "cells_in_the_ending": 1, "outer_planes_before_relaxing": "Cl₂, K₂PtCl₂ at 1.6 Å", "hse06_gap_eV": 2.92, "spin_orbit_coupling_included": true, "bare_ionisation_energy_eV": 8.0, "bare_electron_affinity_eV": 5.08}, "film": {"formula": "AlP", "space_group": "F-43m", "lattice_lengths_A": [5.464, 5.464, 5.464], "face": "(110)", "cells_in_the_ending": 1, "outer_planes_before_relaxing": "AlP, AlP at 1.9 Å", "hse06_gap_eV": 2.27, "spin_orbit_coupling_included": false, "bare_ionisation_energy_eV": 6.41, "bare_electron_affinity_eV": 4.14}, "fit": "3 cells of AlP(110) on 1 of K₂PtCl₆(110), with [1-1-2] along [1-10], in 66.0 Å² and 114 atoms; the film is strained by +2.1% and +2.1% in the plane and −1.0% along its normal", "values": {"valence_offset_eV": 0.92, "conduction_offset_eV": 0.26, "work_of_separation_J_per_m2": 0.58, "shortest_distance_across_A": 2.1, "interface_dipole_eV": -0.67, "alignment": "staggered (type II), with the lower conduction edge in K₂PtCl₆ and the higher valence edge in AlP"}, "standard_errors": {}, "definitions": {"valence_offset_eV": "The film's valence edge less the substrate's.", "conduction_offset_eV": "The film's conduction edge less the substrate's.", "work_of_separation_J_per_m2": "The energy to part the interface into two relaxed slabs, with the film still strained.", "shortest_distance_across_A": "The shortest distance between an atom of the substrate and one of the film.", "interface_dipole_eV": "How far joining raises the film's levels against the substrate's, from where a common vacuum level puts them."}, "search": ["the learned potential PET-MAD, with D3's dispersion, relaxed 32 placings, and has a work of separation of 0.55 J/m² for this one", "K₂PtCl₆ ends, before relaxing and in one cell of its face, in Cl₂, K₂PtCl₂ at 1.6 Å", "AlP ends, before relaxing and in one cell of its face, in AlP, AlP at 1.9 Å"], "other_endings": [], "bonding": "shortest distance across 2.10 Å (P–Cl, the film's atom first); contacts within 1.17 times their covalent radii and 0.7 Å of both atoms' shortest: P–Cl 1.5 per nm² at 2.10 Å, Al–Cl 3.0 per nm² at 2.27 Å, P–K 1.5 per nm² at 3.62 Å", "structure": {"cell_A": [[6.832, 0.0, 0.0], [0.0, 9.662, 0.0], [0.0, 0.0, 53.76]], "symbols": "Cl Cl K K Pt Cl Cl Cl Cl Cl Cl K K Pt Cl Cl Cl Cl Cl Cl K K Pt Cl Cl Cl Cl Cl Cl K K Pt Cl Cl Cl Cl Cl Cl K K Pt Cl Cl Cl Cl Cl Cl K K Pt Cl Cl Cl Cl Al P Al P Al P Al P Al P Al P Al P Al P Al P Al P Al P Al P Al P Al P Al P Al P Al P Al P Al P Al P Al P Al P Al P Al P Al P Al P Al P Al P Al P Al P", "substrate_atoms": 54, "positions_from_the_learned_potential_A": [[1.74, 4.82, 7.12], [5.09, 4.83, 7.11], [0.0, 7.04, 8.89], [6.83, 2.62, 8.89], [3.42, 4.83, 8.72], [3.42, 2.5, 8.74], [3.41, 7.17, 8.73], [5.05, 4.84, 10.4], [1.79, 4.83, 10.41], [5.2, 9.66, 10.44], [1.63, 0.0, 10.44], [3.41, 2.42, 12.14], [3.42, 7.24, 12.14], [0.0, 0.0, 12.11], [0.0, 7.34, 12.14], [6.83, 2.33, 12.14], [1.65, 9.66, 13.77], [5.19, 9.66, 13.77], [1.77, 4.83, 13.89], [5.06, 4.83, 13.89], [0.0, 7.25, 15.54], [6.83, 2.42, 15.54], [3.42, 4.83, 15.54], [3.42, 2.5, 15.54], [3.42, 7.16, 15.54], [5.06, 4.83, 17.18], [1.77, 4.83, 17.18], [5.19, 9.66, 17.31], [1.65, 9.66, 17.31], [3.42, 2.42, 18.95], [3.42, 7.25, 18.95], [0.0, 0.0, 18.95], [0.0, 7.33, 18.95], [0.0, 2.33, 18.95], [1.65, 0.0, 20.6], [5.19, 0.0, 20.6], [1.77, 4.83, 20.72], [5.06, 4.83, 20.72], [6.81, 7.29, 22.27], [0.01, 2.34, 22.25], [3.41, 4.81, 22.36], [3.43, 2.46, 22.25], [3.42, 7.13, 22.4], [5.01, 4.81, 24.09], [1.7, 4.76, 23.99], [4.95, 9.27, 25.15], [1.54, 9.21, 24.24], [3.19, 2.13, 25.2], [3.04, 7.0, 25.66], [6.79, 0.13, 26.41], [6.69, 7.65, 27.46], [6.74, 2.26, 25.54], [1.85, 0.72, 27.69], [4.69, 2.18, 28.2], [4.3, 2.01, 46.07], [2.27, 1.03, 46.65], [1.21, 1.78, 44.68], [5.79, 0.96, 44.6], [4.62, 1.78, 42.68], [2.35, 0.97, 42.71], [1.21, 1.77, 40.78], [5.79, 0.96, 40.78], [4.63, 1.77, 38.87], [2.37, 0.96, 38.87], [1.21, 1.77, 36.96], [5.79, 0.96, 36.96], [4.63, 1.77, 35.05], [2.37, 0.96, 35.05], [1.21, 1.8, 33.16], [5.81, 0.93, 33.19], [4.57, 1.81, 31.39], [2.35, 0.95, 31.25], [1.18, 1.95, 29.46], [5.78, 0.99, 29.54], [6.58, 5.23, 46.07], [4.55, 4.25, 46.65], [3.49, 5.0, 44.68], [1.23, 4.18, 44.6], [0.06, 5.0, 42.68], [4.63, 4.19, 42.71], [3.49, 4.99, 40.78], [1.23, 4.18, 40.78], [0.07, 4.99, 38.87], [4.65, 4.18, 38.87], [3.49, 4.99, 36.96], [1.23, 4.18, 36.96], [0.07, 4.99, 35.05], [4.65, 4.18, 35.05], [3.49, 5.02, 33.16], [1.22, 4.2, 33.11], [0.11, 4.99, 31.12], [4.67, 4.19, 31.26], [3.18, 5.17, 29.75], [1.15, 4.26, 29.12], [2.02, 8.45, 46.07], [6.82, 7.47, 46.65], [5.77, 8.22, 44.68], [3.51, 7.4, 44.6], [2.34, 8.22, 42.68], [0.07, 7.41, 42.71], [5.77, 8.21, 40.78], [3.51, 7.4, 40.78], [2.35, 8.21, 38.87], [0.09, 7.4, 38.87], [5.77, 8.21, 36.96], [3.51, 7.4, 36.96], [2.35, 8.21, 35.05], [0.09, 7.4, 35.05], [5.76, 8.19, 33.13], [3.49, 7.42, 33.11], [2.37, 8.2, 31.12], [0.09, 7.42, 31.17], [5.59, 8.18, 29.34], [3.41, 7.4, 29.14]], "relaxed_positions_A": [[1.74, 4.82, 7.12], [5.09, 4.83, 7.11], [0.0, 7.04, 8.89], [6.83, 2.62, 8.89], [3.42, 4.83, 8.72], [3.42, 2.5, 8.74], [3.41, 7.17, 8.73], [5.05, 4.84, 10.4], [1.79, 4.83, 10.41], [5.2, 9.66, 10.44], [1.63, 0.0, 10.44], [3.41, 2.42, 12.14], [3.42, 7.24, 12.14], [0.0, 0.0, 12.11], [0.0, 7.34, 12.14], [6.83, 2.33, 12.14], [1.65, 9.66, 13.77], [5.19, 9.66, 13.77], [1.77, 4.83, 13.89], [5.06, 4.83, 13.89], [0.0, 7.25, 15.54], [6.83, 2.42, 15.54], [3.42, 4.83, 15.54], [3.42, 2.5, 15.54], [3.42, 7.16, 15.54], [5.06, 4.83, 17.18], [1.77, 4.83, 17.18], [5.19, 9.66, 17.31], [1.65, 9.66, 17.31], [3.42, 2.42, 18.95], [3.42, 7.25, 18.95], [0.0, 0.0, 18.95], [0.0, 7.33, 18.95], [0.0, 2.33, 18.95], [1.65, 0.0, 20.6], [5.19, 0.0, 20.6], [1.77, 4.83, 20.72], [5.06, 4.83, 20.72], [6.83, 7.32, 22.32], [0.06, 2.27, 22.34], [3.42, 4.82, 22.36], [3.44, 2.47, 22.26], [3.41, 7.13, 22.39], [5.02, 4.83, 24.07], [1.72, 4.77, 23.99], [4.99, 9.28, 25.1], [1.64, 9.41, 23.98], [3.19, 2.12, 25.23], [2.88, 7.18, 25.62], [6.73, 0.17, 26.46], [6.65, 7.7, 27.48], [6.72, 2.28, 25.57], [1.79, 0.75, 27.71], [4.65, 2.14, 28.26], [4.26, 2.04, 46.14], [2.23, 1.06, 46.73], [1.17, 1.81, 44.75], [5.75, 0.99, 44.68], [4.58, 1.81, 42.75], [2.31, 1.0, 42.78], [1.17, 1.8, 40.86], [5.75, 0.99, 40.86], [4.59, 1.8, 38.95], [2.33, 0.99, 38.95], [1.17, 1.8, 37.03], [5.75, 0.99, 37.03], [4.59, 1.8, 35.12], [2.33, 0.99, 35.12], [1.17, 1.82, 33.22], [5.76, 0.96, 33.26], [4.52, 1.83, 31.46], [2.31, 0.97, 31.31], [1.14, 1.96, 29.51], [5.75, 1.0, 29.63], [6.54, 5.26, 46.14], [4.51, 4.28, 46.73], [3.45, 5.03, 44.75], [1.19, 4.21, 44.68], [0.03, 5.03, 42.75], [4.59, 4.22, 42.78], [3.45, 5.02, 40.86], [1.19, 4.21, 40.86], [0.04, 5.02, 38.95], [4.61, 4.21, 38.95], [3.45, 5.02, 37.03], [1.19, 4.21, 37.03], [0.04, 5.02, 35.12], [4.61, 4.21, 35.12], [3.44, 5.05, 33.23], [1.18, 4.23, 33.18], [0.07, 5.02, 31.18], [4.63, 4.21, 31.33], [3.15, 5.19, 29.8], [1.11, 4.28, 29.18], [1.98, 8.48, 46.14], [6.79, 7.5, 46.73], [5.73, 8.25, 44.75], [3.47, 7.43, 44.68], [2.3, 8.25, 42.75], [0.03, 7.44, 42.78], [5.73, 8.24, 40.86], [3.47, 7.43, 40.86], [2.31, 8.24, 38.95], [0.05, 7.43, 38.95], [5.73, 8.24, 37.03], [3.47, 7.43, 37.03], [2.31, 8.24, 35.12], [0.05, 7.43, 35.12], [5.73, 8.21, 33.19], [3.45, 7.45, 33.18], [2.34, 8.22, 31.18], [0.05, 7.45, 31.24], [5.56, 8.21, 29.4], [3.37, 7.42, 29.2]], "largest_force_eV_per_A": 0.054}, "notes_on_the_results": {"known_limit": "An outer plane is only partly filled on K₂PtCl₆(110) (which keeps Cl₂ of a plane of Cl₄). Such a face's bare levels may be far from a real surface's, and so may the line-up where the crystals hardly bond. The comparison with measurements didn't count these among its partly filled polar planes. The crystals have begun to react or mix, which the values include, where atoms have lost at least half of their shortest bonds to their own crystal and are bonded to the other: 1 Cl of K₂PtCl₆ (from Pt to P). Our DFT code often warns that a k-mesh, which is shifted off Γ, lacks the crystal's symmetry. For 107 bulk crystals with that warning, the HSE06 gaps were within 0.1 eV of VASP's. Its effect on the slabs is untested.", "warnings": ["The interface has rearranged, moving an atom of Cl in K₂PtCl₆ by 2.4 Å. The work includes that, and another search could end elsewhere."]}, "run_times": ["structure search with the learned potential PET-MAD and D3 (114 atoms): 352 s on 16 vCPUs (AMD EPYC).", "r²SCAN+rVV10 potentials and edges of a bulk crystal in our DFT code, 2 runs (2 to 9 atoms): 11 to 12 s each on 16 vCPUs (AMD EPYC).", "HSE06 band edges of a bulk crystal in our DFT code, 2 runs (2 to 9 atoms): 4 to 14 s each on 16 vCPUs (AMD EPYC).", "r²SCAN+rVV10 relaxation of a slab in our DFT code, 3 runs (54 to 114 atoms): 19 to 223 s each on 16 vCPUs (AMD EPYC, Intel Xeon).", "r²SCAN+rVV10 single point of a slab in our DFT code, 3 runs (54 to 114 atoms): 15 to 58 s each on 16 vCPUs (AMD EPYC)."]}